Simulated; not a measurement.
{"material": "Pna2₁ ZnSiN₂(010) on R-3c RhF₃(01-12)", "family": "junctions of semiconductors and insulators", "design": {"substrate": "RhF3", "film": "ZnSiN2", "fit": 1}, "method": "One abrupt interface between two stoichiometric slabs in vacuum, at 0 K, with the film strained to the substrate. Indices are on the axes of each space group's standard setting. Each crystal was relaxed beforehand in r²SCAN+rVV10 in VASP. The learned potential PET-MAD ranked its faces and endings, and with D3 chose the arrangement, and but for magnetic metals and some other magnets set the film's thinning and inner displacements and each slab's far face, which DFT holds as they are. r²SCAN+rVV10 in our DFT code (PAW, 480 eV, dipole correction) relaxed up to 6 Å on each side of the interface, and the same atoms of each slab alone, for up to three pairs of endings. The values are those of the pair with the highest work of separation less the cost of its two cuts, which is the potential's less what the bare slabs gain in DFT. Band edges are those of the unstrained bulk crystals in HSE06, plus any spin–orbit shift from r²SCAN in VASP, lined up by the atoms' potentials in each slab's middle, and followed to the interface along any field there.", "check_against_measurements": {"summary": "The valence offsets were compared with published measurements on 103 pairs, whatever face was measured, and the conduction offsets on 40, many of them derived from measured gaps. They were 0.91 and 0.93 eV off (root mean square). Half of the valence offsets were within 0.38 eV, but 19 missed by over 1 eV, and the worst by 3.9 eV. Sorted afterwards, those with a face that is said to be made neutral by a partly filled plane, or with a warning of a field, did no better than predicting no change, and those with a gap of over 6 eV were about 1.2 eV off. The work and the dipole are unchecked. About a fifth of the library was added after this comparison: most of its magnets, ordered alloys and semimetals, every crystal of over 24 atoms, and those with Pr, Nd or a noble gas.", "properties": {"valence offset": {"bar": "missed, with a mean error in a change of 0.92 eV, against a bar of 0.35 and 1.76 for predicting no change", "least_change_taken_as_resolved": "0.95 eV"}, "conduction offset": {"bar": "missed, with a mean error in a change of 0.70 eV, against a bar of 0.35 and 1.42 for predicting no change", "least_change_taken_as_resolved": "0.95 eV"}}}, "known_limit": "Our DFT code often warns that a k-mesh, which is shifted off Γ, lacks the crystal's symmetry. For 107 bulk crystals with that warning, the HSE06 gaps were within 0.1 eV of VASP's. Its effect on the slabs is untested.", "warnings": ["Nothing tests how far the two crystals would react in time, or whether this interface could be grown. Other faces, endings or oxygen contents can give very different values."], "caution": "Some of these results are doubtful; see the notes after them.", "substrate": {"formula": "RhF3", "space_group": "R-3c", "lattice_lengths_A": [4.837, 4.837, 13.542], "face": "(01-12)", "cells_in_the_ending": 1, "outer_planes_before_relaxing": "F, F₂ at 1.2 Å, Rh₂ at 1.8 Å, F₂ at 2.4 Å (the cut goes through a plane of F₂, and leaves it partly filled, with F)", "on_the_relaxed_bare_face": "each element's outermost atom lies at a depth of 0.0 Å for F and 1.7 Å for Rh", "hse06_gap_eV": 3.2, "r2scan_rvv10_gap_without_spin_orbit_coupling_eV": 1.43, "spin_orbit_coupling_included": true, "bare_ionisation_energy_eV": 9.55, "bare_electron_affinity_eV": 6.35}, "film": {"formula": "ZnSiN2", "space_group": "Pna2_1", "lattice_lengths_A": [5.229, 6.244, 5.019], "face": "(010)", "cells_in_the_ending": 1, "outer_planes_before_relaxing": "ZnSiN, N at 0.3 Å, ZnSiN at 1.7 Å, N at 1.9 Å", "on_the_relaxed_bare_face": "each element's outermost atom lies at a depth of 0.0 Å for N, 0.3 Å for Zn and 0.5 Å for Si", "note": "The lattice lengths are the unstrained crystal's, and the bare levels the strained film's.", "hse06_gap_eV": 4.88, "r2scan_rvv10_gap_without_spin_orbit_coupling_eV": 3.86, "spin_orbit_coupling_included": true, "bare_ionisation_energy_eV": 7.21, "bare_electron_affinity_eV": 2.33}, "fit": "1 cell of ZnSiN₂(010) on 1 of RhF₃(01-12), with [001] along [2-1-10], in 25.7 Å² and 104 atoms; the film is strained by +1.5% and −3.6% in the plane and +0.8% along its normal", "values": {"valence_offset_eV": 1.0, "conduction_offset_eV": 2.67, "work_of_separation_J_per_m2": 2.46, "shortest_distance_across_A": 1.71, "interface_dipole_eV": -1.34, "alignment": "staggered (type II), with the lower conduction edge in RhF₃ and the higher valence edge in ZnSiN₂"}, "standard_errors": {}, "definitions": {"valence_offset_eV": "The film's valence edge less the substrate's.", "conduction_offset_eV": "The film's conduction edge less the substrate's.", "work_of_separation_J_per_m2": "The energy to part the interface into two relaxed slabs, with the film still strained.", "shortest_distance_across_A": "The shortest distance between an atom of the substrate and one of the film.", "interface_dipole_eV": "How far joining raises the film's levels against the substrate's, from where a common vacuum level puts them."}, "search": ["the learned potential PET-MAD, with D3's dispersion, relaxed 64 placings of 2 pairs of endings, and has a work of separation of 2.40 J/m² for this one", "RhF₃ ends, before relaxing and in one cell of its face, in F, F₂ at 1.2 Å, Rh₂ at 1.8 Å, F₂ at 2.4 Å (the cut goes through a plane of F₂, and leaves it partly filled, with F)", "ZnSiN₂ ends, before relaxing and in one cell of its face, in ZnSiN, N at 0.3 Å, ZnSiN at 1.7 Å, N at 1.9 Å"], "other_endings": ["in the same DFT with ZnSiN₂ ending in another arrangement of the same planes, which ranks 0.57 J/m² behind: valence offset +0.70 eV, conduction offset +2.38 eV, dipole −1.61 eV and work of separation 2.02 J/m², with a bare ionisation energy of 7.24 eV for ZnSiN₂ and Si–F nearest across (its joined cell's furthest atom, of F, moved 0.80 Å; less sure, for states deep in a bare slab's gap)"], "bonding": "shortest distance across 1.71 Å (Si–F, the film's atom first); contacts within 1.17 times their covalent radii and 0.7 Å of both atoms' shortest: Si–F 3.9 per nm² at 1.71 Å, N–Rh 3.9 per nm² at 2.15 Å", "structure": {"cell_A": [[4.837, 0.0, 0.0], [0.0, 5.308, 0.0], [0.0, 0.0, 57.6]], "symbols": "F F F Rh Rh F F F F F F Rh Rh F F F F F F Rh Rh F F F F F F Rh Rh F F F F F F Rh Rh F F F F F F Rh Rh F F F F F F Rh Rh F F F N Si Zn N N Zn Si N N Si Zn N N Zn Si N N Si Zn N N Zn Si N N Si Zn N N Zn Si N N Si Zn N N Zn Si N N Si Zn N N Zn Si N", "substrate_atoms": 56, "positions_from_the_learned_potential_A": [[3.96, 2.93, 7.27], [1.49, 3.68, 8.31], [0.72, 1.02, 8.3], [4.74, 2.7, 8.96], [2.31, 0.04, 8.96], [3.14, 1.74, 9.58], [3.96, 4.41, 9.57], [1.56, 5.14, 10.77], [0.8, 2.49, 10.77], [4.04, 0.55, 11.93], [3.22, 3.2, 11.93], [2.42, 4.91, 12.54], [0.0, 2.25, 12.55], [0.79, 3.96, 13.16], [1.63, 1.3, 13.16], [4.0, 2.03, 14.33], [3.25, 4.68, 14.33], [1.63, 2.75, 15.49], [0.79, 0.09, 15.49], [0.0, 1.8, 16.11], [2.42, 4.45, 16.11], [3.21, 0.85, 16.72], [4.05, 3.51, 16.72], [1.58, 4.23, 17.89], [0.84, 1.58, 17.89], [4.05, 4.95, 19.06], [3.21, 2.3, 19.06], [2.42, 4.0, 19.67], [0.0, 1.35, 19.67], [0.79, 3.06, 20.29], [1.63, 0.4, 20.29], [4.0, 1.13, 21.45], [3.25, 3.78, 21.45], [1.63, 1.85, 22.62], [0.79, 4.5, 22.62], [0.0, 0.9, 23.23], [2.42, 3.55, 23.23], [3.21, 5.26, 23.85], [4.05, 2.61, 23.85], [1.58, 3.33, 25.01], [0.84, 0.68, 25.01], [4.05, 4.05, 26.18], [3.21, 1.4, 26.18], [2.43, 3.1, 26.79], [0.0, 0.45, 26.79], [0.8, 2.16, 27.4], [1.63, 4.81, 27.4], [4.03, 0.18, 28.6], [3.28, 2.9, 28.57], [1.73, 1.04, 29.62], [0.95, 3.61, 29.76], [0.21, 0.02, 30.26], [2.53, 2.67, 30.45], [3.62, 4.19, 31.13], [4.28, 1.78, 30.79], [1.48, 5.16, 31.85], [1.8, 5.16, 50.33], [2.35, 3.7, 49.83], [4.75, 5.15, 50.04], [3.96, 3.33, 49.95], [1.54, 2.7, 48.72], [2.25, 0.84, 48.64], [4.66, 2.63, 48.56], [4.23, 0.95, 48.38], [4.24, 3.6, 47.15], [4.69, 5.29, 46.99], [2.24, 3.47, 46.92], [1.57, 0.07, 46.83], [3.98, 0.67, 45.57], [4.65, 2.58, 45.43], [2.27, 0.75, 45.41], [1.82, 2.43, 45.24], [1.81, 5.08, 44.02], [2.26, 3.4, 43.85], [4.65, 5.23, 43.83], [3.98, 3.32, 43.68], [1.56, 2.71, 42.43], [2.24, 0.8, 42.29], [4.68, 2.63, 42.26], [4.23, 0.94, 42.09], [4.24, 3.6, 40.87], [4.68, 5.28, 40.7], [2.24, 3.45, 40.68], [1.56, 0.06, 40.53], [3.98, 0.66, 39.29], [4.65, 2.57, 39.14], [2.26, 0.75, 39.12], [1.82, 2.43, 38.95], [1.81, 5.08, 37.75], [2.27, 3.4, 37.54], [4.66, 5.22, 37.56], [3.98, 3.32, 37.4], [1.57, 2.73, 36.11], [2.23, 0.81, 36.04], [4.68, 2.62, 35.98], [4.23, 0.93, 35.89], [4.22, 3.58, 34.58], [4.64, 5.28, 34.47], [2.23, 3.48, 34.26], [1.52, 0.08, 34.34], [3.9, 0.71, 33.15], [4.71, 2.49, 32.88], [2.25, 0.84, 32.99], [1.81, 2.42, 32.5]], "relaxed_positions_A": [[3.96, 2.93, 7.27], [1.49, 3.68, 8.31], [0.72, 1.02, 8.3], [4.74, 2.7, 8.96], [2.31, 0.04, 8.96], [3.14, 1.74, 9.58], [3.96, 4.41, 9.57], [1.56, 5.14, 10.77], [0.8, 2.49, 10.77], [4.04, 0.55, 11.93], [3.22, 3.2, 11.93], [2.42, 4.91, 12.54], [0.0, 2.25, 12.55], [0.79, 3.96, 13.16], [1.63, 1.3, 13.16], [4.0, 2.03, 14.33], [3.25, 4.68, 14.33], [1.63, 2.75, 15.49], [0.79, 0.09, 15.49], [0.0, 1.8, 16.11], [2.42, 4.45, 16.11], [3.21, 0.85, 16.72], [4.05, 3.51, 16.72], [1.58, 4.23, 17.89], [0.84, 1.58, 17.89], [4.05, 4.95, 19.06], [3.21, 2.3, 19.06], [2.42, 4.0, 19.67], [0.0, 1.35, 19.67], [0.79, 3.06, 20.29], [1.63, 0.4, 20.29], [4.0, 1.13, 21.45], [3.25, 3.78, 21.45], [1.63, 1.85, 22.62], [0.79, 4.5, 22.62], [0.0, 0.9, 23.23], [2.42, 3.55, 23.23], [3.21, 5.26, 23.85], [4.05, 2.61, 23.85], [1.58, 3.33, 25.01], [0.84, 0.68, 25.01], [4.05, 4.05, 26.18], [3.21, 1.4, 26.18], [2.43, 3.1, 26.79], [-0.0, 0.45, 26.79], [0.79, 2.16, 27.38], [1.63, 4.81, 27.4], [4.02, 0.18, 28.59], [3.28, 2.91, 28.56], [1.71, 1.06, 29.59], [0.96, 3.62, 29.73], [0.21, 0.02, 30.25], [2.53, 2.66, 30.45], [3.64, 4.17, 31.13], [4.27, 1.78, 30.77], [1.5, 5.14, 31.8], [1.79, 5.16, 50.33], [2.34, 3.7, 49.82], [4.75, 5.15, 50.04], [3.95, 3.33, 49.95], [1.54, 2.71, 48.71], [2.25, 0.84, 48.64], [4.66, 2.63, 48.55], [4.23, 0.95, 48.37], [4.24, 3.6, 47.14], [4.69, 5.3, 46.98], [2.23, 3.47, 46.92], [1.57, 0.07, 46.83], [3.98, 0.67, 45.56], [4.65, 2.58, 45.42], [2.26, 0.75, 45.4], [1.81, 2.43, 45.23], [1.81, 5.09, 44.01], [2.26, 3.4, 43.84], [4.65, 5.23, 43.82], [3.97, 3.32, 43.67], [1.56, 2.72, 42.42], [2.24, 0.8, 42.28], [4.68, 2.63, 42.26], [4.23, 0.95, 42.09], [4.23, 3.6, 40.87], [4.68, 5.29, 40.7], [2.24, 3.46, 40.67], [1.56, 0.06, 40.53], [3.97, 0.66, 39.28], [4.65, 2.58, 39.13], [2.26, 0.75, 39.11], [1.81, 2.43, 38.94], [1.81, 5.08, 37.74], [2.26, 3.4, 37.54], [4.66, 5.22, 37.55], [3.98, 3.32, 37.38], [1.56, 2.73, 36.1], [2.23, 0.81, 36.04], [4.68, 2.62, 35.97], [4.23, 0.93, 35.86], [4.22, 3.57, 34.56], [4.64, 5.27, 34.45], [2.23, 3.47, 34.26], [1.52, 0.08, 34.32], [3.91, 0.69, 33.11], [4.72, 2.5, 32.88], [2.26, 0.83, 32.97], [1.81, 2.41, 32.46]], "largest_force_eV_per_A": 0.036}, "notes_on_the_results": {"warnings": ["Alone, the slab of RhF₃ has states deep in its gap, as a face that isn't fully reconstructed does. Its bare levels, the dipole and the work may therefore be far from a real surface's, and so may the line-up where the crystals hardly bond."]}, "run_times": ["structure search with the learned potential PET-MAD and D3 (104 atoms): 399 s on 16 vCPUs (AMD EPYC).", "r²SCAN+rVV10 potentials and edges of a bulk crystal in our DFT code, 2 runs (8 to 16 atoms): 4 to 5 s each on 16 vCPUs (AMD EPYC).", "HSE06 band edges of a bulk crystal in our DFT code, 2 runs (8 to 16 atoms): 6 to 12 s each on 16 vCPUs (AMD EPYC, Intel Xeon).", "r²SCAN+rVV10 relaxation of a slab in our DFT code, 5 runs (48 to 104 atoms): 43 to 543 s each on 16 vCPUs (AMD EPYC, Intel Xeon).", "r²SCAN+rVV10 single point of a slab in our DFT code, 5 runs (48 to 104 atoms): 27 to 170 s each on 16 vCPUs (AMD EPYC, Intel Xeon)."]}